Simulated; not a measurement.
{"property": "how strain changes a point defect's energies", "host": "SiGe ordered as zinc blende", "formula": "SiGe", "defect": "P on a site of Ge paired with P on a site of Si", "symbol": "P_Ge–P_Si", "method": "Plane-wave PAW DFT, in a supercell of 256 sites with one k-point away from Γ, Gaussian smearing of 0.01 eV and no symmetry, at 0 K and without vibrations, dispersion or spin–orbit coupling. Each charge starts from its own lowest site, structure and spin, which a search of many sites, rebonded shapes and random moves had found in r²SCAN and HSE06, without strain and with an older build. HSE06 relaxed the atoms to 0.005 eV/Å without strain, and to 0.01 at each strain of the series. DD-r²SCAN and r²SCAN each moved the atoms again, without strain. Each method has its own lattice and elastic constants, and its cutoff's middle is 390 eV in HSE06, 450 eV in DD-r²SCAN and 450 eV in r²SCAN. DD-r²SCAN is a dielectric-dependent global hybrid on r²SCAN, whose 7.7% of exact exchange is the inverse of r²SCAN's optical permittivity. G₀W₀ gives only the slope of the host's gap, on r²SCAN's orbitals and lattice and among 6×6×6 k-points. Each relaxed cell was searched for lower electronic states, with an open shell's net spin held. A strained one starts from the unstrained structure and magnetic order, so another form may come lower under strain. Dipoles come from the stress less the perfect supercell's, averaged over the defect's own symmetry. Charged formation energies have Kumagai and Oba's correction, with r²SCAN's static permittivity and its slope in the strain. Their dipoles take the band edge's own slope, in place of the program's estimated offset.", "known_error": "Against measurements, and as a share of their mean size, HSE06 missed the volumes of 12 dopants in Si, Ge, GaAs and diamond by 20% on average, the pressure shifts of 16 levels in Si, Ge, GaAs and InP by 19%, and the traceless dipoles of 6 defects in Si and diamond by 26%, with every clear sign right. Most of those levels' shifts are largely the band's own. No other host was checked, and so no oxide or nitride.", "definitions": "Strain and stress are positive in tension. The conventional cell's a lies along x and its b in the plane of x and y, and tensors are listed as xx, yy, zz, yz, xz and xy. The elastic dipole is minus the formation energy's slope in the strain, with the atoms' chemical potentials fixed. The relaxation volume is that energy's slope in the pressure, where 1 Å³ is 6.24 meV/GPa. It's the crystal's change of volume at a fixed number of sites. An atom's listed neighbours are only its nearest, and may leave out bonds that are over about a tenth longer. A charged defect's values depend on where its electrons go, and have the Fermi level tied to the valence band's top unless they name the conduction band. Where a strain splits either edge, dipoles and slopes take its mean, while the series takes the highest valence state and the lowest conduction one. Under biaxial strain the crystal is a film on the named plane with a free face, and under uniaxial stress a bar along the named direction with free sides, both by linear elasticity. Slopes are for the printed orientation under each equivalent plane or direction. The series takes at each sign the one that lowers the energy most, as if the defect could turn. Each charge is oriented and turned by itself, so the difference of two charges' printed slopes needn't be a level's.", "notes": ["By the search it can also take the charge +2, at which it wasn't strained."], "host_crystal": {"space_group": "F-43m", "a_b_c_Å": {"HSE06": [5.551, 5.551, 5.551], "DD-r²SCAN": [5.539, 5.539, 5.539], "r²SCAN": [5.547, 5.547, 5.547]}, "volume_per_atom_Å3": {"HSE06": 21.38, "DD-r²SCAN": 21.24, "r²SCAN": 21.33}, "bulk_modulus_GPa": {"HSE06": 85, "DD-r²SCAN": 87, "r²SCAN": 84}, "elastic_constants_in_HSE06_GPa": {"C11": 150, "C12": 53, "C44": 76}, "band_gap_eV": {"HSE06": 1.1, "DD-r²SCAN": 1.08, "r²SCAN": 0.77}, "gap_under_pressure_meV_per_GPa": {"HSE06": -17.6, "DD-r²SCAN": -16.5, "r²SCAN": -17.5, "G₀W₀": -11.4}, "dipole_to_add_per_unit_charge_for_the_conduction_band_in_HSE06_eV": [-1.5, -1.5, -1.5, 0.0, 0.0, 0.0]}, "states": [{"charge": 1, "net_spin_μB": 1, "structure_in_HSE06": {"point_group_within_0.04_Å": "3m", "in_words": "One P has 3 Si at 2.30 Å and 1 P at 2.70 Å, and lies 0.18 Å from a site of Ge, which in the perfect crystal has 4 neighbours at a mean 2.40 Å. One P has 3 Ge at 2.38 Å and 1 P at 2.70 Å, and lies on a site of Si, which in the perfect crystal has 4 neighbours at a mean 2.40 Å. The largest moments, in μB, are 0.28 on P and 0.27 on P.", "nearest_atoms_Å": ["P -0.78 -0.78 0.78", "P 0.78 0.78 -0.78", "Si -2.07 0.62 2.07", "Si -2.07 -2.07 -0.62", "Si 0.62 -2.07 2.07", "Ge 2.13 -0.64 -2.13", "Ge -0.64 2.13 -2.13", "Ge 2.13 2.13 0.64"]}, "Bader_charges_and_volumes_in_HSE06": "P -1.37 e and 27.5 Å³; P -0.57 e and 24.5 Å³; the perfect host's Ge -0.29 e and 23.2 Å³; the perfect host's Si +0.29 e and 19.6 Å³", "elastic_dipole_eV": {"HSE06": [-1.7, -1.7, -1.7, -3.6, -3.6, 3.6], "DD-r²SCAN": [-1.5, -1.5, -1.5, -3.7, -3.7, 3.7], "r²SCAN": [-1.4, -1.4, -1.4, -3.6, -3.6, 3.6]}, "relaxation_volume_Å3": {"HSE06": -3.3, "DD-r²SCAN": -2.7, "r²SCAN": -2.6}, "relaxation_volume_with_the_Fermi_level_at_the_conduction_band_Å3": {"HSE06": -6.1, "DD-r²SCAN": -5.4, "r²SCAN": -5.4}, "slopes_of_the_formation_energy": {"meV_per_%_of_biaxial_strain": {"(0 0 1), (0 1 0), (1 0 0)": {"HSE06": 23, "DD-r²SCAN": 19, "r²SCAN": 18}}, "meV_per_%_of_strain_under_uniaxial_stress": {"[1 1 0], [1 0 -1], [0 1 -1]": {"HSE06": -26, "DD-r²SCAN": -29, "r²SCAN": -29}, "[1 -1 0], [0 1 1], [1 0 1]": {"HSE06": 48, "DD-r²SCAN": 47, "r²SCAN": 46}}}}, {"charge": 0, "net_spin_μB": 0, "structure_in_HSE06": {"point_group_within_0.04_Å": "3m", "in_words": "One P has 3 Si at 2.25 Å, and lies 0.38 Å from a site of Ge, which in the perfect crystal has 4 neighbours at a mean 2.40 Å. One P has 3 Ge at 2.34 Å, and lies 0.19 Å from a site of Si, which in the perfect crystal has 4 neighbours at a mean 2.40 Å.", "nearest_atoms_Å": ["P -0.86 -0.86 0.86", "P 0.86 0.86 -0.86", "Si -2.06 0.62 2.06", "Si -2.06 -2.06 -0.62", "Si 0.62 -2.06 2.06", "Ge 2.19 -0.54 -2.19", "Ge -0.54 2.19 -2.19", "Ge 2.19 2.19 0.54"]}, "Bader_charges_and_volumes_in_HSE06": "P -1.63 e and 28.7 Å³; P -0.64 e and 25.2 Å³", "elastic_dipole_eV": {"HSE06": [-0.9, -0.9, -0.9, -6.3, -6.3, 6.3], "DD-r²SCAN": [-0.8, -0.8, -0.8, -6.4, -6.4, 6.4], "r²SCAN": [-0.8, -0.8, -0.8, -6.2, -6.2, 6.2]}, "relaxation_volume_Å3": {"HSE06": -1.7, "DD-r²SCAN": -1.4, "r²SCAN": -1.5}, "slopes_of_the_formation_energy": {"meV_per_%_of_biaxial_strain": {"(0 0 1), (0 1 0), (1 0 0)": {"HSE06": 12, "DD-r²SCAN": 10, "r²SCAN": 10}}, "meV_per_%_of_strain_under_uniaxial_stress": {"[1 1 0], [1 0 -1], [0 1 -1]": {"HSE06": -60, "DD-r²SCAN": -61, "r²SCAN": -59}, "[1 -1 0], [0 1 1], [1 0 1]": {"HSE06": 71, "DD-r²SCAN": 71, "r²SCAN": 69}}}}], "levels": [{"transition": "(+1/0)", "above_the_valence_band_eV": {"HSE06": 0.49, "DD-r²SCAN": 0.49, "r²SCAN": 0.32}, "growth_of_its_distance_from_the_valence_band_meV_per_GPa": {"HSE06": 10, "DD-r²SCAN": 8, "r²SCAN": 7}, "growth_of_its_distance_from_the_conduction_band_meV_per_GPa": {"HSE06": -27, "DD-r²SCAN": -25, "r²SCAN": -25}}], "agreement_of_the_methods": "Each of the defect's volumes and slopes has 3 methods. Of the 11 that aren't close to zero, they agree on every sign, and their range is a median 12% of the largest size. They agree on the order of the charges' volumes.", "series_in_HSE06": {"hydrostatic_pressure": {"volume_change_%": [-1.5, 0.0, 1.5], "pressure_GPa": [1.32, 0.0, -1.23], "band_gap_eV": [1.074, 1.096, 1.118], "charge_+1": {"change_in_formation_energy_meV": [-28, 0, 25], "the_same_at_the_conduction_band_meV": [-50, 0, 47], "mean_distance_from_P_to_its_3_nearest_Si_Å": [2.292, 2.302, 2.312], "mean_distance_from_P_to_its_3_nearest_Ge_Å": [2.366, 2.376, 2.386]}, "charge_0": {"change_in_formation_energy_meV": [-15, 0, 12], "mean_distance_from_P_to_its_3_nearest_Si_Å": [2.238, 2.247, 2.256], "mean_distance_from_P_to_its_3_nearest_Ge_Å": [2.329, 2.339, 2.348]}, "(+1/0)_above_the_valence_band_eV": [0.507, 0.495, 0.482]}, "biaxial_strain_on_(0 0 1)_unless_another_is_named": {"strain_%": [-2.0, -1.0, 0.0, 1.0, 2.0], "stress_GPa": [-3.53, -1.71, 0.0, 1.6, 3.09], "volume_change_per_unit_strain": 1.29, "band_gap_eV": [0.855, 0.977, 1.096, 0.923, 0.755], "rise_of_the_valence_top_beyond_its_mean_slope_meV": [99, 47, 0, 88, 174], "what_spin–orbit_coupling_would_add_to_that_rise_meV": [1, 0, 0, -29, -40], "charge_+1": {"change_in_formation_energy_meV": [26, 18, 0, 104, 195], "the_same_at_the_conduction_band_meV": [-215, -101, 0, -69, -146], "mean_distance_from_P_to_its_3_nearest_Si_Å": [2.286, 2.294, 2.302, 2.312, 2.322], "mean_distance_from_P_to_its_3_nearest_Ge_Å": [2.359, 2.368, 2.376, 2.386, 2.397]}, "charge_0": {"change_in_formation_energy_meV": [-71, -23, 0, 2, -16], "mean_distance_from_P_to_its_3_nearest_Si_Å": [2.235, 2.24, 2.247, 2.256, 2.266], "mean_distance_from_P_to_its_3_nearest_Ge_Å": [2.323, 2.33, 2.339, 2.347, 2.357]}, "(+1/0)_above_the_valence_band_eV": [0.397, 0.453, 0.495, 0.392, 0.284]}, "uniaxial_stress_along_[1 1 0]_unless_another_is_named": {"strain_%": [-1.0, 0.0, 1.0], "stress_GPa": [-1.62, 0.0, 1.55], "volume_change_per_unit_strain": 0.62, "band_gap_eV": [0.991, 1.096, 1.006], "rise_of_the_valence_top_beyond_its_mean_slope_meV": [71, 0, 42], "what_spin–orbit_coupling_would_add_to_that_rise_meV": [-24, 0, -8], "charge_+1": {"direction": ["[1 -1 0]", null, "[1 1 0]"], "change_in_formation_energy_meV": [22, 0, 10], "the_same_at_the_conduction_band_meV": [-84, 0, -80], "mean_distance_from_P_to_its_3_nearest_Si_Å": [2.296, 2.302, 2.305], "mean_distance_from_P_to_its_3_nearest_Ge_Å": [2.37, 2.376, 2.379]}, "charge_0": {"direction": ["[1 -1 0]", null, "[1 1 0]"], "change_in_formation_energy_meV": [-73, 0, -69], "mean_distance_from_P_to_its_3_nearest_Si_Å": [2.243, 2.247, 2.251], "mean_distance_from_P_to_its_3_nearest_Ge_Å": [2.332, 2.339, 2.34]}, "(+1/0)_above_the_valence_band_eV": [0.4, 0.495, 0.416]}}, "run_times": ["HSE06 relaxation and search for lower states of the perfect supercell, in the DFT code (256 atoms): 55 s on one H200.", "HSE06 relaxation and search for lower states, in the DFT code, 2 runs (256 atoms): 56 to 62 s each on one H200.", "HSE06 relaxations and searches for lower states under strain of the perfect supercell, in the DFT code, 4 runs (256 atoms): 92 to 180 s each on one H200.", "HSE06 relaxations and searches for lower states under strain, in the DFT code, 2 runs (256 atoms): 385 to 410 s each on one H200.", "DD-r²SCAN relaxation and search for lower states of the perfect supercell, in the DFT code (256 atoms): 74 s on one H200.", "DD-r²SCAN relaxation and search for lower states, in the DFT code, 2 runs (256 atoms): 76 to 77 s each on one H200.", "r²SCAN relaxation and search for lower states of the perfect supercell, in the DFT code (256 atoms): 131 s on 32 vCPUs (AMD EPYC).", "r²SCAN relaxation and search for lower states, in the DFT code, 2 runs (256 atoms): 213 to 269 s each on 32 vCPUs (AMD EPYC, Intel Xeon)."]}